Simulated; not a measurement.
{"series": "Local modes of an atom on a site of S in zinc-blende ZnS", "what_changes": "the atom, with its charge", "about": "These values are gathered from the members' own records, and the series may have further members that aren't given here. A pair of members is compared in the methods that have both. The methods disagree on it if two put it in opposite orders, each by more than any stated margin, and it's otherwise too close to tell if one is within that margin. Signs are counted likewise. A percentage is null where the mean size is within the margin. Agreement between methods doesn't show that they're right.", "quantities": [{"quantity": "the harmonic wavenumber of the highest local vibrational mode of the defect's light atoms and their neighbours, in cm⁻¹", "methods_and_checks": ["Plane-wave PAW DFT in VASP, by finite displacements, in cells of 64 to 224 sites. Each method relaxes the defect itself, on one fixed lattice. A mode counts as local only outside the host's phonon bands, so a defect with none may still vibrate faster than one whose mode lies in a gap between them. Another method's value is for the mode that is highest in r²SCAN, though it may not be that method's own highest. It's r²SCAN's value times their ratio, which may be from a smaller cell or fewer k-points. A small v is a vacancy. For modes of heavier atoms, r²SCAN passed a check against 45 measured lines in semiconductors, with none in an oxide. It found no mode for one. Its harmonic values of the rest were 2.0% off on average and 9% at worst, and its changes between defects in one host were 8% off, with the right sign in 269 of the 270 that were over 3%. HSE06 was about 2% off, and PBEsol and RPBE 3 to 4% too low."], "members": [{"member": "N_S(-1)", "note": "In r²SCAN it lies 62% above the host's phonon bands. The light atom with the largest share is N (91%), which is nearest to Zn at 1.96 Å and Zn at 1.96 Å.", "r²SCAN": 568.0, "HSE06": 578.0, "PBEsol": 551.0, "RPBE": 557.0}, {"member": "P_S(+3)", "note": "In r²SCAN it lies 25% above the host's phonon bands. The light atom with the largest share is P (60%), which is nearest to S at 2.17 Å and S at 2.19 Å.", "r²SCAN": 438.0, "HSE06": 466.0, "PBEsol": 432.0, "RPBE": 432.0}, {"member": "P_S(-1)", "note": "In r²SCAN it lies 13% above the host's phonon bands. The light atom with the largest share is P (74%), which is nearest to Zn at 2.26 Å and Zn at 2.26 Å.", "r²SCAN": 396.0, "HSE06": 395.0, "PBEsol": 382.0, "RPBE": 393.0}, {"member": "P_S(0)", "note": "In r²SCAN it lies in the gap between the host's phonon bands, from 219 to 274 cm⁻¹. The light atom with the largest share is P (28%), which is nearest to Zn at 2.32 Å and Zn at 2.32 Å. A small gap between its levels may soften it. It's sensitive to the cell's size.", "r²SCAN": 245.0, "PBEsol": 248.0, "RPBE": 264.0}], "agreement": {"margin": 10.0, "all methods": {"on_each_member's_sign": {"agree": 4, "disagree": 0}, "on_each_pair's_order": {"agree": 6, "disagree": 0}}, "PBEsol against r²SCAN": {"on_each_member's_sign": {"agree": 4, "disagree": 0}, "on_each_pair's_order": {"agree": 6, "disagree": 0}, "mean_difference": -8.5, "mean_absolute_difference_as_percent_of_the_mean_size": 2.4, "mean_absolute_difference_in_changes_between_members_as_percent_of_their_mean_size": 6.7}, "RPBE against r²SCAN": {"on_each_member's_sign": {"agree": 4, "disagree": 0}, "on_each_pair's_order": {"agree": 6, "disagree": 0}, "mean_difference": -0.25, "mean_absolute_difference_as_percent_of_the_mean_size": 2.4, "mean_absolute_difference_in_changes_between_members_as_percent_of_their_mean_size": 9.2}, "HSE06 against r²SCAN": {"on_each_member's_sign": {"agree": 3, "disagree": 0}, "on_each_pair's_order": {"agree": 3, "disagree": 0}, "mean_difference": 12.3, "mean_absolute_difference_as_percent_of_the_mean_size": 2.8, "mean_absolute_difference_in_changes_between_members_as_percent_of_their_mean_size": 16.9}}}]}